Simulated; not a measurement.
{"material": "Im-3m W(110) on F-43m SiGe(110)", "family": "metals on semiconductors and insulators", "design": {"substrate": "SiGe", "film": "W", "fit": 1}, "method": "One abrupt interface between two stoichiometric slabs in vacuum, at 0 K, with the film strained to the substrate. Indices are on the axes of each space group's standard setting. Each crystal was relaxed beforehand in r²SCAN+rVV10 in VASP. The learned potential PET-MAD ranked its faces and endings, and with D3 chose the arrangement, and but for magnetic metals and some other magnets set the film's thinning and inner displacements and each slab's far face, which DFT holds as they are. r²SCAN+rVV10 in our DFT code (PAW, 480 eV, dipole correction) relaxed up to 6 Å on each side of the interface, and the same atoms of each slab alone, for up to three pairs of endings. The values are those of the pair with the highest work of separation less the cost of its two cuts, which is the potential's less what the bare slabs gain in DFT. Band edges are those of the unstrained bulk crystals in HSE06, plus any spin–orbit shift from r²SCAN in VASP, lined up by the atoms' potentials in each slab's middle, and followed to the interface along any field there.", "check_against_measurements": {"summary": "The barriers were compared with published measurements on 249 pairs, whatever face was measured and with a pair's two barriers related by its measured gap, and were 0.45 eV off for electrons and 0.53 for holes (root mean square), with the largest misses on wide gaps. Their differences between two substrates under one metal beat predicting none, though for electrons only narrowly without the gaps of over 5 eV, but those between two metals on one substrate didn't: they were 0.44 eV off against 0.38, though 70% of those measured at 0.2 eV or more had the right sign. The works were compared with those of 62 pairs, mostly from liquid drops on ceramics or glass and then raised by 28% (the median by which the solid metals' calculated surface energies exceed their liquids' measured surface tensions), and were 0.76 J/m² too high on average, most of all on nitrides, SiC and diamond, and their differences were worse than predicting none (1.04 against 0.54 J/m²). The dipole is unchecked. Where two metals' barriers were calculated to differ by 0.65 eV or more, the measured difference was typically a third of that, so a ranking of metals is the calculation's, and may not hold in real contacts. The 25 electron barriers that were calculated at 0.6 eV or less, with 1.5 eV or more for holes, were 0.5 eV too low on average. About a fifth of the library was added after this comparison: most of its magnets, ordered alloys and semimetals, every crystal of over 24 atoms, and those with Pr, Nd or a noble gas. Eleven electron barriers with those metals, seven of them Cr's, were then 0.77 eV off, or 0.43 without Cr on BN, which was 2.2 eV too low. Three more were stopped unfinished.", "properties": {"electron barrier": {"bar": "missed, with an error in a change of substrate of 0.63 eV, against a bar of 0.40 and 1.31 for predicting no change", "least_change_taken_as_resolved": "0.65 eV"}, "hole barrier": {"bar": "missed, with an error in a change of substrate of 0.80 eV, against a bar of 0.40 and 1.71 for predicting no change", "least_change_taken_as_resolved": "0.8 eV"}}, "failed": {"a barrier's change between two metals on one substrate": "an error of 0.44 eV, against a bar of 0.40 and 0.38 for predicting no change", "work of separation": "an error in a change of 1.04 J/m², against a bar of 0.45 and 0.54 for predicting no change"}}, "warnings": ["Nothing tests how far the two crystals would react in time, or whether this interface could be grown. Other faces, endings or oxygen contents can give very different values."], "caution": "Some of these results are doubtful; see the notes after them.", "substrate": {"formula": "SiGe", "space_group": "F-43m", "lattice_lengths_A": [5.53, 5.53, 5.53], "face": "(110)", "cells_in_the_ending": 1, "outer_planes_before_relaxing": "SiGe, SiGe at 2.0 Å", "on_the_relaxed_bare_face": "each element's outermost atom lies at a depth of 0.0 Å for Ge and 0.8 Å for Si", "hse06_gap_eV": 1.01, "r2scan_rvv10_gap_without_spin_orbit_coupling_eV": 0.72, "spin_orbit_coupling_included": true, "bare_ionisation_energy_eV": 5.18, "bare_electron_affinity_eV": 4.17}, "film": {"formula": "W", "space_group": "Im-3m", "lattice_lengths_A": [3.159, 3.159, 3.159], "face": "(110)", "cells_in_the_ending": 1, "outer_planes_before_relaxing": "W, W at 2.2 Å", "note": "The lattice lengths are the unstrained crystal's, and the bare levels the strained film's.", "bare_work_function_eV": 4.93}, "fit": "6 cells of W(110) on 2 of SiGe(110), with [1-1-1] along [001], in 43.3 Å² and 88 atoms; the film is strained by +1.1% and +1.1% in the plane and −0.7% along its normal", "values": {"electron_barrier_eV": 0.53, "hole_barrier_eV": 0.47, "work_of_separation_J_per_m2": 3.91, "shortest_distance_across_A": 2.42, "interface_dipole_eV": 0.23}, "standard_errors": {}, "definitions": {"electron_barrier_eV": "The substrate's conduction edge less the Fermi level.", "hole_barrier_eV": "The Fermi level less the substrate's valence edge.", "work_of_separation_J_per_m2": "The energy to part the interface into two relaxed slabs, with the film still strained.", "shortest_distance_across_A": "The shortest distance between an atom of the substrate and one of the film.", "interface_dipole_eV": "How far joining raises the film's levels against the substrate's, from where a common vacuum level puts them."}, "search": ["the learned potential PET-MAD, with D3's dispersion, relaxed 32 placings, and has a work of separation of 3.76 J/m² for this one", "SiGe ends, before relaxing and in one cell of its face, in SiGe, SiGe at 2.0 Å", "the far face of SiGe, away from the interface, is capped with hydrogen, which the count of atoms includes"], "other_endings": [], "bonding": "shortest distance across 2.42 Å (W–Si, the film's atom first); contacts within 1.17 times their covalent radii and 0.7 Å of both atoms' shortest: W–Si 13.9 per nm² at 2.42–2.82 Å, W–Ge 13.9 per nm² at 2.47–2.88 Å", "structure": {"cell_A": [[0.0, 5.53, 0.0], [-7.821, 0.0, 0.0], [0.0, 0.0, 50.4]], "symbols": "Ge Si Ge Si Ge Si Ge Si Ge Si Ge Si Ge Si Ge Si Ge Si Ge Si Ge Si Ge Si H H Ge Si Ge Si Ge Si Ge Si Ge Si Ge Si Ge Si Ge Si Ge Si Ge Si Ge Si Ge Si H H W W W W W W W W W W W W W W W W W W W W W W W W W W W W W W W W W W W W", "substrate_atoms": 52, "positions_from_the_learned_potential_A": [[-1.95, 2.75, 8.51], [-7.81, 1.4, 8.5], [-3.9, 0.0, 10.43], [-1.95, 4.15, 10.43], [-1.95, 2.77, 12.39], [-3.91, 1.38, 12.39], [-3.91, 0.0, 14.34], [-1.96, 4.15, 14.34], [-1.96, 2.77, 16.3], [-3.91, 1.38, 16.3], [-3.91, 5.53, 18.25], [-1.96, 4.15, 18.25], [-1.96, 2.77, 20.21], [-3.91, 1.38, 20.21], [-3.91, 0.0, 22.16], [-1.96, 4.15, 22.16], [-1.96, 2.77, 24.12], [-3.91, 1.38, 24.12], [-3.9, 5.51, 26.04], [-1.96, 4.15, 26.05], [-1.98, 2.81, 28.0], [-3.9, 1.36, 27.96], [-3.73, 0.18, 30.0], [-2.17, 4.0, 30.1], [-1.95, 3.64, 7.26], [-7.81, 0.52, 7.29], [-5.86, 2.75, 8.51], [-3.9, 1.4, 8.5], [-7.81, 0.0, 10.43], [-5.86, 4.15, 10.43], [-5.86, 2.77, 12.39], [-7.82, 1.38, 12.39], [0.0, 0.0, 14.34], [-5.87, 4.15, 14.34], [-5.87, 2.77, 16.3], [0.0, 1.38, 16.3], [0.0, 5.53, 18.25], [-5.87, 4.15, 18.25], [-5.87, 2.77, 20.21], [0.0, 1.38, 20.21], [0.0, 0.0, 22.16], [-5.87, 4.15, 22.16], [-5.87, 2.77, 24.12], [0.0, 1.38, 24.12], [-0.01, 5.52, 26.08], [-5.86, 4.15, 26.1], [-5.85, 2.71, 28.01], [-0.03, 1.44, 27.98], [-0.05, 0.7, 30.2], [-5.77, 3.16, 30.35], [-5.86, 3.64, 7.26], [-3.9, 0.52, 7.29], [-2.99, 4.82, 43.14], [-1.69, 0.21, 41.01], [-3.0, 4.82, 38.8], [-1.69, 0.21, 36.57], [-2.99, 4.83, 34.36], [-1.72, 0.19, 32.11], [-5.6, 0.21, 43.14], [-4.3, 1.13, 41.01], [-5.6, 0.21, 38.8], [-4.3, 1.14, 36.58], [-5.59, 0.21, 34.36], [-4.33, 1.24, 32.18], [-0.38, 1.13, 43.14], [-6.9, 2.06, 41.01], [-0.39, 1.13, 38.8], [-6.91, 2.05, 36.58], [-0.4, 1.11, 34.38], [-6.91, 2.05, 32.22], [-2.99, 2.06, 43.14], [-1.69, 2.98, 41.01], [-3.0, 2.06, 38.8], [-1.69, 2.98, 36.58], [-3.0, 2.06, 34.37], [-1.67, 2.91, 32.2], [-5.6, 2.98, 43.14], [-4.3, 3.9, 41.01], [-5.6, 2.98, 38.8], [-4.3, 3.9, 36.58], [-5.59, 3.0, 34.39], [-4.24, 3.95, 32.1], [-0.38, 3.9, 43.14], [-6.9, 4.82, 41.01], [-0.39, 3.9, 38.8], [-6.91, 4.82, 36.58], [-0.39, 3.9, 34.37], [-6.89, 4.78, 32.15]], "relaxed_positions_A": [[-1.95, 2.75, 8.51], [-7.81, 1.4, 8.5], [-3.9, 0.0, 10.43], [-1.95, 4.15, 10.43], [-1.95, 2.77, 12.39], [-3.91, 1.38, 12.39], [-3.91, 0.0, 14.34], [-1.96, 4.15, 14.34], [-1.96, 2.77, 16.3], [-3.91, 1.38, 16.3], [-3.91, 5.53, 18.25], [-1.96, 4.15, 18.25], [-1.96, 2.77, 20.21], [-3.91, 1.38, 20.21], [-3.91, 0.0, 22.16], [-1.96, 4.15, 22.16], [-1.96, 2.77, 24.12], [-3.91, 1.38, 24.12], [-3.91, 5.52, 26.04], [-1.97, 4.16, 26.05], [-1.98, 2.81, 28.0], [-3.91, 1.36, 27.97], [-3.68, 0.2, 30.05], [-2.27, 3.92, 30.12], [-1.95, 3.64, 7.26], [-7.81, 0.52, 7.29], [-5.86, 2.75, 8.51], [-3.9, 1.4, 8.5], [-7.81, 0.0, 10.43], [-5.86, 4.15, 10.43], [-5.86, 2.77, 12.39], [-7.82, 1.38, 12.39], [0.0, 0.0, 14.34], [-5.87, 4.15, 14.34], [-5.87, 2.77, 16.3], [0.0, 1.38, 16.3], [0.0, 5.53, 18.25], [-5.87, 4.15, 18.25], [-5.87, 2.77, 20.21], [0.0, 1.38, 20.21], [0.0, 0.0, 22.16], [-5.87, 4.15, 22.16], [-5.87, 2.77, 24.12], [0.0, 1.38, 24.12], [-0.01, 5.52, 26.09], [-5.86, 4.16, 26.09], [-5.86, 2.74, 28.03], [-0.03, 1.43, 28.0], [0.0, 0.74, 30.25], [-5.88, 3.28, 30.35], [-5.86, 3.64, 7.26], [-3.9, 0.52, 7.29], [-2.97, 4.81, 43.16], [-1.67, 0.2, 41.03], [-2.97, 4.81, 38.82], [-1.67, 0.2, 36.6], [-2.97, 4.81, 34.37], [-1.7, 0.15, 32.13], [-5.57, 0.2, 43.16], [-4.27, 1.12, 41.03], [-5.58, 0.2, 38.82], [-4.28, 1.12, 36.6], [-5.58, 0.2, 34.39], [-4.32, 1.21, 32.21], [-0.36, 1.12, 43.16], [-6.88, 2.04, 41.03], [-0.37, 1.12, 38.82], [-6.88, 2.04, 36.61], [-0.37, 1.09, 34.4], [-6.88, 2.04, 32.24], [-2.97, 2.04, 43.16], [-1.67, 2.96, 41.03], [-2.97, 2.04, 38.82], [-1.67, 2.96, 36.6], [-2.97, 2.04, 34.38], [-1.64, 2.88, 32.21], [-5.57, 2.96, 43.16], [-4.27, 3.88, 41.03], [-5.58, 2.96, 38.82], [-4.27, 3.89, 36.6], [-5.57, 2.98, 34.41], [-4.24, 3.93, 32.13], [-0.36, 3.88, 43.16], [-6.88, 4.81, 41.03], [-0.37, 3.88, 38.82], [-6.88, 4.81, 36.61], [-0.37, 3.88, 34.39], [-6.88, 4.79, 32.18]], "largest_force_eV_per_A": 0.051}, "notes_on_the_results": {"known_limit": "Against measurements of liquid metals on crystals with a gap, this method's works of separation did worse than predicting no change. They are those of ideal, clean faces, and can be many times the measured ones, above all on diamond, SiC and nitrides. Our DFT code often warns that a k-mesh, which is shifted off Γ, lacks the crystal's symmetry. For 107 bulk crystals with that warning, the HSE06 gaps were within 0.1 eV of VASP's. Its effect on the slabs is untested. ", "warnings": ["Alone, the slab of SiGe has states deep in its gap, as a face that isn't fully reconstructed does. Its bare levels, the dipole and the work may therefore be far from a real surface's, and so may the line-up where the crystals hardly bond.", "The crystals have begun to react or mix, and the values include that. These atoms have lost at least half of their shortest bonds to their own crystal, and are bonded to the other: 1 Ge of SiGe (from Si to W) and 1 Si of SiGe (from Ge to W)."]}, "run_times": ["structure search with the learned potential PET-MAD and D3 (88 atoms): 190 s on 16 vCPUs (AMD EPYC).", "r²SCAN+rVV10 potentials and edges of a bulk crystal in our DFT code (2 atoms): 3 s on 16 vCPUs (AMD EPYC).", "HSE06 band edges of a bulk crystal in our DFT code (2 atoms): 4 s on 16 vCPUs (AMD EPYC).", "r²SCAN+rVV10 relaxation of a slab in our DFT code, 3 runs (36 to 88 atoms): 39 to 207 s each on 16 vCPUs (Intel Xeon).", "r²SCAN+rVV10 single point of a slab in our DFT code, 3 runs (36 to 88 atoms): 51 to 307 s each on 16 vCPUs (Intel Xeon)."]}